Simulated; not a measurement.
{"series": "Pairs of a vacancy of N with a defect on a site of Al in wurtzite AlN, at the charge 0", "what_changes": "the partner", "about": "These values are gathered from the members' own records, and the series may have further members that aren't given here. A pair of members is compared in the methods that have both. The methods disagree on it if two put it in opposite orders, each by more than any stated margin, and it's otherwise too close to tell if one is within that margin. Signs are counted likewise. A percentage is null where the mean size is within the margin. Agreement between methods doesn't show that they're right.", "quantities": [{"quantity": "the relaxation volume, in Å³", "methods_and_checks": ["Plane-wave PAW DFT, from supercells' stresses, with each method on its own lattice. Against measurements, and as a share of their mean size, HSE06 missed the volumes of 12 dopants in Si, Ge, GaAs and diamond by 20% on average, the pressure shifts of 16 levels in Si, Ge, GaAs and InP by 19%, and the traceless dipoles of 6 defects in Si and diamond by 26%, with every clear sign right. Most of those levels' shifts are largely the band's own. No other host was checked, and so no oxide or nitride."], "members": [{"member": "B on a site of Al", "HSE06": -8.7, "DD-r²SCAN": -8.4, "r²SCAN": -8.5}, {"member": "Be on a site of Al", "HSE06": -4.9, "DD-r²SCAN": -4.7, "r²SCAN": -4.8}, {"member": "Ca on a site of Al", "HSE06": 8.7, "DD-r²SCAN": 8.8, "r²SCAN": 8.8}, {"member": "Ga on a site of Al", "HSE06": 1.0, "DD-r²SCAN": 0.9, "r²SCAN": 0.9}, {"member": "Ge on a site of Al", "HSE06": 1.6, "DD-r²SCAN": 1.5, "r²SCAN": 1.8}, {"member": "Hf on a site of Al", "HSE06": 5.8, "DD-r²SCAN": 5.9, "r²SCAN": 5.7}, {"member": "Li on a site of Al", "HSE06": 4.1, "DD-r²SCAN": 4.1, "r²SCAN": 4.1}, {"member": "Mg on a site of Al", "HSE06": 2.7, "DD-r²SCAN": 2.7, "r²SCAN": 2.7}, {"member": "Sc on a site of Al", "HSE06": 4.6, "DD-r²SCAN": 4.8, "r²SCAN": 4.7}, {"member": "Si on a site of Al", "HSE06": -2.2, "DD-r²SCAN": -2.1, "r²SCAN": -2.1}, {"member": "Y on a site of Al", "HSE06": 9.6, "DD-r²SCAN": 9.8, "r²SCAN": 9.9}, {"member": "Zn on a site of Al", "HSE06": 1.0, "DD-r²SCAN": 1.0, "r²SCAN": 0.7}, {"member": "Zr on a site of Al", "HSE06": 6.2, "DD-r²SCAN": 6.4, "r²SCAN": 6.4}, {"member": "a vacancy of Al", "HSE06": 8.3, "DD-r²SCAN": 8.0, "r²SCAN": 8.1}], "agreement": {"margin": 0.7, "all methods": {"on_each_member's_sign": {"agree": 13, "disagree": 0, "too_close_to_tell": 1}, "on_each_pair's_order": {"agree": 85, "disagree": 0, "too_close_to_tell": 6}}, "DD-r²SCAN against HSE06": {"on_each_member's_sign": {"agree": 14, "disagree": 0}, "on_each_pair's_order": {"agree": 85, "disagree": 0, "too_close_to_tell": 6}, "mean_difference": 0.0643, "mean_absolute_difference_as_percent_of_the_mean_size": 2.7, "mean_absolute_difference_in_changes_between_members_as_percent_of_their_mean_size": 3.0}, "r²SCAN against HSE06": {"on_each_member's_sign": {"agree": 13, "disagree": 0, "too_close_to_tell": 1}, "on_each_pair's_order": {"agree": 85, "disagree": 0, "too_close_to_tell": 6}, "mean_difference": 0.0429, "mean_absolute_difference_as_percent_of_the_mean_size": 2.9, "mean_absolute_difference_in_changes_between_members_as_percent_of_their_mean_size": 3.2}}}]}